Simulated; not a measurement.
{"formula": "CaFeRhC2", "space_group": "I-4m2", "property": "Bader charges", "method": {"name": "r²SCAN, with Bader's analysis of the density", "program": "our DFT code", "known_error": "In our tests on over 100 crystals, our DFT code's and VASP's mean charges of an element differed by 0.01 e in the median, and by about 0.3 e at most, in perchlorates, where our DFT code's match a calculation with all the electrons."}, "notes": ["A Bader charge is not an oxidation state: in a salt it's usually smaller, and in an alloy it also counts how the atoms share the space.", "Our own script averages the atoms' charges, and gives any maximum of the density on a bond between two like atoms of a non-metal or metalloid to those atoms.", "Electrons between the atoms, as in an electride, count as an atom's unless the density has a maximum there.", "The remaining notes are on the crystal's structure and ground state.", "r²SCAN can give a metal moments that are too large, or that the real one lacks, and can choose the wrong order."], "caution": "The crystal's structure or ground state is in some doubt; see the notes after the results.", "values": {"mean_charges_e": {"Ca": 1.44, "Fe": 0.62, "Rh": 0.1, "C": -1.08}, "mean_basin_volumes_Å3": {"Ca": 13.4, "Fe": 10.3, "Rh": 14.7, "C": 13.3}}, "structure": {"cell": {"a": 3.569, "c": 10.209}, "sites": [["Ca", "2a", 0, 0, 0], ["Fe", "2c", 0, 0.5, 0.25], ["Rh", "2d", 0, 0.5, 0.75], ["C", "4e", 0, 0, 0.3407]], "relaxed_in": "r²SCAN", "starting_structure": "a guess, made by putting other elements into a known structure and scaling its cell"}, "ground_state": {"method": "r²SCAN", "program": "our DFT code", "energy_above_hull_meV_per_atom": 361, "magnetic_order": "antiferromagnetic"}, "notes_on_the_results": {"notes": ["The remaining notes are on the crystal's structure and ground state.", "In its magnetic order, a distortion strains the crystal by up to 1.6% and shifts atoms by up to 0.08 Å, which is averaged out in the structure that is given."]}, "run_times": {"this_property": ["Our DFT code, r²SCAN single point with Bader charges (10 atoms, 800 k-points, spin-polarised): 66 s on 16 vCPUs (AMD EPYC)."]}}